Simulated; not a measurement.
{"material": "R-3m KTbS₂(10-14) on R-3m TlBiS₂(10-14)", "family": "junctions of semiconductors and insulators", "design": {"substrate": "TlBiS2", "film": "KTbS2", "fit": 1}, "method": "One abrupt interface between two stoichiometric slabs in vacuum, at 0 K, with the film strained to the substrate. Indices are on the axes of each space group's standard setting. Each crystal was relaxed beforehand in r²SCAN+rVV10 in VASP. The learned potential PET-MAD ranked its faces and endings, and with D3 chose the arrangement, and but for magnetic metals and some other magnets set the film's thinning and inner displacements and each slab's far face, which DFT holds as they are. r²SCAN+rVV10 in our DFT code (PAW, 480 eV, dipole correction) relaxed up to 6 Å on each side of the interface, and the same atoms of each slab alone, for up to three pairs of endings. The values are those of the pair with the highest work of separation less the cost of its two cuts, which is the potential's less what the bare slabs gain in DFT. Band edges are those of the unstrained bulk crystals in HSE06, plus any spin–orbit shift, lined up by the atoms' potentials in each slab's middle, and followed to the interface along any field there. The spin–orbit shifts of TlBiS₂ are HSE06's own, on that build. They're how far the whole zone's edges move, against the mean potential, when the coupling is turned on. The spin–orbit shifts of KTbS₂ are from r²SCAN in VASP.", "check_against_measurements": {"summary": "The valence offsets were compared with published measurements on 103 pairs, whatever face was measured, and the conduction offsets on 40, many of them derived from measured gaps. They were 0.91 and 0.93 eV off (root mean square). Half of the valence offsets were within 0.38 eV, but 19 missed by over 1 eV, and the worst by 3.9 eV. Sorted afterwards, those with a face that is said to be made neutral by a partly filled plane, or with a warning of a field, did no better than predicting no change, and those with a gap of over 6 eV were about 1.2 eV off. The work and the dipole are unchecked. About a fifth of the library was added after this comparison: most of its magnets, ordered alloys and semimetals, every crystal of over 24 atoms, and those with Pr, Nd or a noble gas.", "properties": {"valence offset": {"bar": "missed, with a mean error in a change of 0.92 eV, against a bar of 0.35 and 1.76 for predicting no change", "least_change_taken_as_resolved": "0.95 eV"}, "conduction offset": {"bar": "missed, with a mean error in a change of 0.70 eV, against a bar of 0.35 and 1.42 for predicting no change", "least_change_taken_as_resolved": "0.95 eV"}}}, "known_limit": "Where our DFT code holds a lanthanide's 4f shell in the core, it uses pslibrary's PAW files with an added f projector. That projector was set by agreement with VASP, so a repeat in VASP isn't wholly independent. Our DFT code often warns that a k-mesh, which is shifted off Γ, lacks the crystal's symmetry. For 107 bulk crystals with that warning, the HSE06 gaps were within 0.1 eV of VASP's. Its effect on the slabs is untested.", "warnings": ["The 4f electrons of Tb are held in the core, as for a trivalent atom, by pslibrary's PAW files with an added f projector that was set by agreement with VASP.", "Nothing tests how far the two crystals would react in time, or whether this interface could be grown. Other faces, endings or oxygen contents can give very different values."], "caution": "Some of these results are doubtful; see the notes after them.", "substrate": {"formula": "TlBiS2", "space_group": "R-3m", "lattice_lengths_A": [4.101, 4.101, 22.053], "face": "(10-14)", "cells_in_the_ending": 1, "outer_planes_before_relaxing": "TlBiS₂, TlBiS₂ at 3.1 Å", "on_the_relaxed_bare_face": "each element's outermost atom lies at a depth of 0.0 Å for Tl, 0.2 Å for S and 0.3 Å for Bi", "hse06_gap_eV": 0.23, "r2scan_rvv10_gap_without_spin_orbit_coupling_eV": 0.58, "spin_orbit_coupling_included": true, "bare_ionisation_energy_eV": 4.5, "bare_electron_affinity_eV": 4.27}, "film": {"formula": "KTbS2", "space_group": "R-3m", "lattice_lengths_A": [4.038, 4.038, 21.829], "face": "(10-14)", "cells_in_the_ending": 1, "outer_planes_before_relaxing": "KTbS, S at 0.4 Å, KTbS at 3.1 Å", "on_the_relaxed_bare_face": "each element's outermost atom lies at a depth of 0.0 Å for K, 0.0 Å for S and 0.4 Å for Tb", "note": "The lattice lengths are the unstrained crystal's, and the bare levels the strained film's.", "hse06_gap_eV": 3.14, "r2scan_rvv10_gap_without_spin_orbit_coupling_eV": 2.6, "spin_orbit_coupling_included": true, "bare_ionisation_energy_eV": 5.43, "bare_electron_affinity_eV": 2.29}, "fit": "1 cell of KTbS₂(10-14) on 1 of TlBiS₂(10-14), with [1-210] along [1-210], in 35.9 Å² and 60 atoms; the film is strained by +1.5% and +1.2% in the plane and −0.3% along its normal", "values": {"valence_offset_eV": -1.42, "conduction_offset_eV": 1.49, "work_of_separation_J_per_m2": 0.93, "shortest_distance_across_A": 2.76, "interface_dipole_eV": -0.49, "alignment": "straddling (type I), with the lower conduction edge in TlBiS₂ and the higher valence edge in TlBiS₂"}, "standard_errors": {}, "definitions": {"valence_offset_eV": "The film's valence edge less the substrate's.", "conduction_offset_eV": "The film's conduction edge less the substrate's.", "work_of_separation_J_per_m2": "The energy to part the interface into two relaxed slabs, with the film still strained.", "shortest_distance_across_A": "The shortest distance between an atom of the substrate and one of the film.", "interface_dipole_eV": "How far joining raises the film's levels against the substrate's, from where a common vacuum level puts them."}, "search": ["the learned potential PET-MAD, with D3's dispersion, relaxed 32 placings, and has a work of separation of 0.89 J/m² for this one", "TlBiS₂ ends, before relaxing and in one cell of its face, in TlBiS₂, TlBiS₂ at 3.1 Å", "KTbS₂ ends, before relaxing and in one cell of its face, in KTbS, S at 0.4 Å, KTbS at 3.1 Å", "the potential has no spin, and was given Y in place of Tb"], "other_endings": [], "bonding": "shortest distance across 2.76 Å (Tb–S, the film's atom first); contacts within 1.17 times their covalent radii and 0.7 Å of both atoms' shortest: Tb–S 2.8 per nm² at 2.76 Å, S–Bi 2.8 per nm² at 2.80 Å, K–S 2.8 per nm² at 3.13 Å", "structure": {"cell_A": [[4.101, 0.0, 0.0], [0.0, 8.744, 0.0], [0.0, 0.0, 56.0]], "symbols": "S Tl Bi S S Tl Bi S S Tl Bi S S Tl Bi S S Tl Bi S S Tl Bi S S Tl Bi S S Tl Bi S S K Tb S S K Tb S S K Tb S S K Tb S S K Tb S S K Tb S S K Tb S", "substrate_atoms": 32, "positions_from_the_learned_potential_A": [[4.1, 6.5, 7.32], [2.05, 4.0, 7.1], [2.05, 8.3, 7.43], [4.1, 1.66, 7.49], [2.06, 8.42, 10.02], [0.01, 6.01, 10.29], [0.0, 1.71, 10.16], [2.06, 3.6, 10.34], [0.0, 1.54, 13.13], [2.05, 7.87, 13.28], [2.05, 3.5, 13.28], [4.1, 5.46, 13.42], [2.05, 3.46, 16.12], [4.1, 1.05, 16.26], [4.1, 5.42, 16.26], [2.05, 7.38, 16.41], [0.0, 5.39, 19.1], [2.05, 2.98, 19.25], [2.05, 7.35, 19.25], [4.1, 0.56, 19.39], [2.05, 7.31, 22.09], [4.1, 4.9, 22.23], [4.1, 0.53, 22.23], [2.05, 2.49, 22.38], [4.1, 0.5, 25.06], [2.05, 6.81, 25.22], [2.05, 2.45, 25.21], [4.1, 4.41, 25.38], [2.05, 2.42, 28.06], [0.0, 8.69, 28.16], [4.1, 4.36, 28.22], [2.05, 6.31, 28.44], [0.0, 2.05, 48.9], [2.06, 4.6, 48.89], [2.05, 0.32, 48.53], [0.0, 7.15, 48.57], [2.05, 0.18, 45.9], [0.0, 2.71, 45.83], [0.0, 7.01, 45.83], [2.05, 5.16, 45.66], [0.0, 7.01, 43.06], [2.05, 0.77, 42.89], [2.05, 5.14, 42.89], [0.0, 3.27, 42.72], [2.05, 5.1, 40.13], [0.0, 7.6, 39.96], [0.0, 3.23, 39.96], [2.05, 1.36, 39.79], [0.0, 3.2, 37.19], [2.05, 5.69, 37.02], [2.05, 1.32, 37.02], [0.0, 8.19, 36.85], [2.05, 1.3, 34.26], [0.0, 3.78, 34.1], [0.0, 8.16, 34.1], [2.05, 6.29, 33.94], [4.1, 8.13, 31.36], [2.05, 1.84, 31.12], [2.05, 6.26, 31.19], [4.1, 4.38, 31.04]], "relaxed_positions_A": [[4.1, 6.5, 7.32], [2.05, 4.0, 7.1], [2.05, 8.3, 7.43], [4.1, 1.66, 7.49], [2.06, 8.42, 10.02], [0.01, 6.01, 10.29], [0.0, 1.71, 10.16], [2.06, 3.6, 10.34], [0.0, 1.54, 13.13], [2.05, 7.87, 13.28], [2.05, 3.5, 13.28], [4.1, 5.46, 13.42], [2.05, 3.46, 16.12], [4.1, 1.05, 16.26], [4.1, 5.42, 16.26], [2.05, 7.38, 16.41], [0.0, 5.39, 19.1], [2.05, 2.98, 19.25], [2.05, 7.35, 19.25], [4.1, 0.56, 19.39], [2.05, 7.31, 22.09], [4.1, 4.9, 22.23], [4.1, 0.53, 22.23], [2.05, 2.49, 22.38], [4.1, 0.5, 25.06], [2.05, 6.81, 25.22], [2.05, 2.46, 25.21], [4.1, 4.41, 25.37], [2.05, 2.42, 28.05], [-0.0, 8.68, 28.17], [4.1, 4.36, 28.23], [2.05, 6.32, 28.43], [0.0, 2.05, 48.91], [2.05, 4.6, 48.9], [2.05, 0.32, 48.55], [0.0, 7.15, 48.58], [2.05, 0.18, 45.91], [-0.0, 2.71, 45.84], [-0.0, 7.01, 45.85], [2.05, 5.16, 45.68], [-0.0, 7.01, 43.08], [2.05, 0.77, 42.91], [2.05, 5.14, 42.91], [0.0, 3.27, 42.74], [2.05, 5.1, 40.14], [-0.0, 7.6, 39.97], [-0.0, 3.23, 39.97], [2.05, 1.36, 39.8], [-0.0, 3.19, 37.2], [2.05, 5.69, 37.03], [2.05, 1.32, 37.03], [0.0, 8.19, 36.86], [2.05, 1.3, 34.26], [0.0, 3.78, 34.11], [-0.0, 8.16, 34.11], [2.05, 6.28, 33.95], [4.1, 8.13, 31.34], [2.05, 1.84, 31.12], [2.05, 6.26, 31.18], [4.1, 4.36, 31.03]], "largest_force_eV_per_A": 0.04}, "notes_on_the_results": {"warnings": ["Spin–orbit coupling may close or invert TlBiS₂'s gap, so its edges may be out by a few tenths of an eV.", "The comparison with measurements had no search of the whole zone, and took every spin–orbit shift from r²SCAN, so it doesn't test how the edges of TlBiS₂ are found here."]}, "run_times": ["structure search with the learned potential PET-MAD and D3 (60 atoms): 102 s on 16 vCPUs (Intel Xeon).", "r²SCAN+rVV10 potentials and edges of a bulk crystal in our DFT code, 2 runs (4 atoms): 4 to 7 s each on 16 vCPUs (AMD EPYC, Intel Xeon).", "HSE06 band edges of a bulk crystal in our DFT code (4 atoms): 9 s on 16 vCPUs (Intel Xeon).", "HSE06 band edges of a bulk crystal in our DFT code (4 atoms): 38 s on 16 vCPUs (Intel Xeon).", "r²SCAN+rVV10 relaxation of a slab in our DFT code, 3 runs (28 to 60 atoms): 47 to 146 s each on 16 vCPUs (Intel Xeon).", "r²SCAN+rVV10 single point of a slab in our DFT code, 3 runs (28 to 60 atoms): 34 to 128 s each on 16 vCPUs (Intel Xeon).", "HSE06 band edges of TlBiS₂, at listed points and over the zone, in our DFT code (4 atoms): 13 s on 16 vCPUs (AMD EPYC).", "HSE06 band edges of TlBiS₂ over the zone, without and with spin–orbit coupling, each started from r²SCAN, in our DFT code (4 atoms): 46 s on 16 vCPUs (Intel Xeon).", "HSE06 band edges of KTbS₂, at listed points and over the zone, in our DFT code (4 atoms): 11 s on 16 vCPUs (AMD EPYC)."]}